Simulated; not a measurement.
{"series": "Core-level shifts of the host's atoms around a guest on a site of N next to F on a site of N in wurtzite GaN", "what_changes": "the guest and the charge, and with them at times the shape or the kind of site", "about": "These values are gathered from the members' own records, and the series may have further members that aren't given here. A pair of members is compared in the methods that have both. The methods disagree on it if two put it in opposite orders, each by more than any stated margin, and it's otherwise too close to tell if one is within that margin. Signs are counted likewise. A percentage is null where the mean size is within the margin. Agreement between methods doesn't show that they're right.", "quantities": [{"quantity": "the Ga 2p shift of the defect's own Ga, or else of the one whose bonds it changes most, or if our count of bonds finds none, of the one within 5.5 Å that has the largest initial-state shift, against its own site in the perfect crystal (or, if it's on none, the mean of the sites), in eV", "methods_and_checks": ["Each is a ΔSCF shift in VASP, with a whole core hole, on r²SCAN's structure in a cell of 156 sites, and is positive for a higher binding energy. A small v is a vacancy. This method missed its lab check: r²SCAN's shifts of hosts' atoms were a mean 56% off those measured for the same bonds at surfaces, at interfaces and in films, mostly too large at charged defects and too small at neutral ones, and its shifts of guests were 89% off. That of Si–H in silicon had the wrong sign, and no metal's line was checked."], "members": [{"member": "As_N–F_N(+2)", "note": "The Ga is on or near a site of its own, 2.2 Å from the nearest part of the defect, and has 2 N at 1.87 Å, 1 As at 2.23 Å and 1 F at 2.28 Å.", "r²SCAN": 1.43, "HSE06": 1.48, "PBEsol": 1.34}, {"member": "As_N–F_N(0)", "note": "The Ga is on or near a site of its own, 2.3 Å from the nearest part of the defect, and has 2 N at 1.98 to 1.99 Å, 1 As at 2.33 Å, 1 Ga at 2.48 Å and 1 F at 2.57 Å. Another Ga's initial-state shift in r²SCAN is the other way, +0.59 eV against this one's -0.14.", "r²SCAN": -0.65, "HSE06": -0.67, "PBEsol": -0.6}, {"member": "F_N–F_N(+2)", "note": "The Ga is on or near a site of its own, 1.6 Å from the nearest part of the defect, and has 2 N at 1.92 to 1.93 Å, 1 F at 2.03 Å and 1 Ga at 2.45 Å.", "r²SCAN": 1.02, "HSE06": 1.04, "PBEsol": 0.97}, {"member": "F_N–F_N(0)", "note": "The Ga is on or near a site of its own, 1.9 Å from the nearest part of the defect, and has 1 F at 1.91 Å, 2 N at 1.95 Å and 1 Ga at 2.45 Å. Another Ga's initial-state shift in r²SCAN is the other way, +0.63 eV against this one's -0.01.", "r²SCAN": -0.22, "HSE06": -0.23, "PBEsol": -0.22}], "agreement": {"margin": 0.1, "all methods": {"on_each_member's_sign": {"agree": 4, "disagree": 0}, "on_each_pair's_order": {"agree": 6, "disagree": 0}}, "HSE06 against r²SCAN": {"on_each_member's_sign": {"agree": 4, "disagree": 0}, "on_each_pair's_order": {"agree": 6, "disagree": 0}, "mean_difference": 0.01, "mean_absolute_difference_as_percent_of_the_mean_size": 3.0, "mean_absolute_difference_in_changes_between_members_as_percent_of_their_mean_size": 3.2}, "PBEsol against r²SCAN": {"on_each_member's_sign": {"agree": 4, "disagree": 0}, "on_each_pair's_order": {"agree": 6, "disagree": 0}, "mean_difference": -0.0225, "mean_absolute_difference_as_percent_of_the_mean_size": 5.7, "mean_absolute_difference_in_changes_between_members_as_percent_of_their_mean_size": 6.3}}}]}